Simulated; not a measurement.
{"formula": "Y6PdTe5", "space_group": "C2/m", "property": "orbital make-up of the electronic states", "method": {"name": "r²SCAN+rVV10, with Löwdin's projections of the states", "program": "our DFT code", "known_error": "In our tests on 61 crystals, our DFT code and VASP agreed within 0.05 eV on a centre and 1 point on a share nine times in ten, but another choice of orbitals often changes a share by 10 to 60% of itself, and typically moves a centre by 0.1 eV, or by 0.3 for an early metal's d and 0.7 for a metal's p."}, "notes": ["Our DFT code projects the states on free atoms' orbitals, made orthogonal by Löwdin's method, and our own script averages over energy, so counts and shares are approximate.", "A shell's centre is the mean energy of the middle 80% of its filled states, over all its element's atoms, and its marks are the means around their 10% and 90% points. Its count includes its share of the bonds, so a formally empty shell has one too.", "Energies are from the Fermi level, and states are counted down to −12 eV, or −17 for Y 4d, Te 5s and Te 5p. A shell may have gaps between its marks, so its centre is a mean and needn't be a level. Weight in a distant band can pull a mark far out, and the centre too.", "Densities of states are of both spins, and are converged to about 5%, except beside narrow peaks and in dips. Those at the Fermi level are averaged over about 0.1 eV, so beside a steep edge they take in its tail.", "The rest of the states lies in shells that aren't named, such as most elements' outer s, or in no orbital, as between the atoms. Most metals' empty p shells aren't projected on, so their neighbours' counts and shares take in part of that weight.", "The d shell of Y is wide enough to take in part of the neighbours' states, so its weight in the filled states and at the Fermi level can be too high.", "These states are calculated without spin–orbit coupling, which would split Te 5p."], "structure": {"cell": {"a": 7.517, "b": 12.996, "c": 7.482, "beta": 109.63}, "sites": [["Pd", "2a", 0, 0, 0], ["Y", "4i", 0.224, 0, 0.7608], ["Y", "8j", 0.2256, 0.1518, 0.2271], ["Te", "2d", 0, 0.5, 0.5], ["Te", "4g", 0, 0.3359, 0], ["Te", "4h", 0, 0.1801, 0.5]], "relaxed_in": "r²SCAN+rVV10", "starting_structure": "a guess, made by putting other elements into a known structure and scaling its cell"}, "values": {"filled_shells": {"Pd 4d": {"electrons_per_atom": 9.1, "centre_eV": -3.68, "lower_mark_eV": -4.1, "upper_mark_eV": -3.3}, "Y 4d": {"electrons_per_atom": 2.1, "centre_eV": -2.8, "lower_mark_eV": null, "upper_mark_eV": -0.3}, "Te 5s": {"electrons_per_atom": 1.6, "centre_eV": -12.5, "lower_mark_eV": -12.9, "upper_mark_eV": -12.1}, "Te 5p": {"electrons_per_atom": 4.6, "centre_eV": -4.15, "lower_mark_eV": -5.4, "upper_mark_eV": -2.9}}, "states_at_the_fermi_level_per_eV_per_atom": 0.32, "mean_states_per_eV_per_atom_in_ranges_from_the_fermi_level": {"−1.5 to 0 eV": 0.33, "−0.3 to 0 eV": 0.58, "0 to 0.3 eV": 0.3, "0 to 1.5 eV": 0.58}, "shares_at_the_fermi_level_percent": {"Y 4d": 76, "Te 5p": 8, "Pd 4d": 2, "the rest": 14}, "states_at_the_fermi_level_per_eV_per_atom_of_its_element": {"Pd 4d": 0.077, "Y 4d": 0.49, "Te 5s": 0.003, "Te 5p": 0.058}}, "ground_state": {"method": "r²SCAN+rVV10", "program": "our DFT code", "energy_above_hull_meV_per_atom": 0, "magnetic_order": "none"}, "notes_on_the_results": {"notes": ["Part of Y 4d lies far down, among the s bands, which pull its lower mark down to −7.9 eV, so that isn't given as a value.", "Within 1.5 eV of the Fermi level the density of states, per eV and atom and averaged over about 0.1 eV, is highest (1.05) at the upper end of that range. Unaveraged, it is under 0.002, as in a gap or a very light band, from about −2.42 to −0.82 eV."]}, "run_times": {"this_property": ["Our DFT code, r²SCAN+rVV10 single point with density of states (12 atoms, 180 k-points, 1,210-point k-mesh for the density of states): 88 s on 16 vCPUs (Intel Xeon)."]}}